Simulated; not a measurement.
{"material": "amorphous Si₅₇Sr₂₆Mg₁₇ oxide", "family": "silicate, aluminate and oxynitride glasses", "design": {"Al": 0, "Mg": 17, "Sr": 26, "La": 0, "Y": 0, "Sc": 0, "Ta": 0, "Ti": 0, "nitrogen": 0}, "nominal_atomic_percent": {"Si": 22.18, "Sr": 10.12, "Mg": 6.62, "O": 61.09}, "method": "One small cell of this glass, which a learned potential quenched from the melt. r²SCAN in the DFT code relaxed the atoms without spin, in a cell whose volume the potential had set, and HSE06 was run on the result. A gap lies between a cell's highest filled and lowest empty levels at Γ, so tail and defect states count. The formation energy is from the elements' crystals and O₂ and N₂ molecules, with no correction. The quench is many orders of magnitude faster than any real melt's, and the glass has no hydrogen or pores, so a deposited film may be denser or lighter. This composition may crystallise or unmix when it is really melted.", "check_against_measurements": "None of these values has been checked against measurements.", "atoms_in_the_cell": {"Mg": 6, "O": 48, "Si": 17, "Sr": 8}, "shows_crystalline_order": false, "formation_energy_ev_per_atom": -3.039, "r2scan_gap_ev": 4.097, "hse06_gap_ev": 5.164, "relaxation": {"converged": true, "steps": 7, "energy_change_ev": -0.079, "largest_force_left_ev_per_angstrom": 0.037}, "structure_from_the_learned_potential": {"cubic_cell_side_angstrom": 10.413, "positions_angstrom": {"Mg": [[0.188, 1.652, 1.291], [3.587, 3.244, 7.437], [9.033, 9.056, 0.084], [9.838, 6.256, 8.824], [5.731, 3.226, 10.218], [5.112, 8.555, 4.601]], "O": [[4.483, 5.003, 4.277], [10.182, 9.878, 6.83], [6.213, 6.002, 8.226], [6.49, 4.864, 5.953], [8.26, 0.863, 5.674], [2.307, 9.346, 7.591], [2.536, 1.588, 4.607], [5.676, 2.041, 1.406], [6.67, 5.044, 0.208], [3.905, 0.165, 1.501], [2.304, 6.629, 4.792], [9.993, 4.593, 7.56], [1.967, 6.295, 2.217], [7.434, 6.683, 2.755], [3.926, 3.136, 9.404], [0.251, 9.164, 9.353], [0.016, 5.903, 0.314], [4.228, 10.027, 5.648], [3.31, 2.743, 2.494], [8.099, 0.051, 9.468], [6.964, 2.337, 9.13], [3.321, 5.049, 6.697], [0.14, 2.132, 6.389], [2.149, 4.417, 0.361], [0.493, 7.373, 7.48], [2.017, 4.131, 4.508], [0.017, 10.092, 1.728], [4.809, 9.639, 8.269], [5.478, 7.419, 6.178], [6.724, 3.609, 3.616], [1.63, 3.185, 8.356], [9.407, 8.302, 3.511], [5.553, 7.415, 10.308], [2.426, 7.047, 10.2], [7.737, 9.151, 1.619], [0.003, 0.24, 4.351], [1.543, 8.716, 3.315], [4.928, 1.067, 3.752], [3.529, 1.347, 6.968], [4.006, 7.779, 3.186], [0.611, 2.669, 2.875], [1.764, 1.734, 0.126], [4.885, 2.775, 5.581], [8.071, 6.988, 6.552], [8.725, 2.087, 0.814], [6.901, 9.046, 4.078], [8.188, 7.183, 9.616], [9.627, 2.205, 8.82]], "Si": [[5.742, 3.998, 4.806], [0.101, 9.484, 3.23], [2.468, 7.391, 3.328], [1.605, 5.944, 0.613], [3.074, 5.194, 5.131], [8.31, 1.678, 9.663], [4.385, 1.506, 2.223], [0.071, 3.068, 7.761], [3.703, 10.167, 7.25], [4.044, 1.313, 5.182], [6.728, 6.45, 9.738], [6.608, 6.341, 6.643], [2.038, 2.768, 3.57], [9.847, 0.749, 5.825], [7.793, 8.243, 2.974], [2.359, 3.062, 9.877], [0.682, 8.935, 7.83]], "Sr": [[7.439, 1.179, 3.28], [10.104, 6.121, 5.605], [5.862, 9.92, 0.103], [7.417, 9.428, 7.007], [3.83, 7.054, 8.232], [8.587, 4.66, 1.711], [5.172, 6.004, 2.019], [2.105, 9.522, 0.446]]}}, "structure_relaxed_by_dft": {"cubic_cell_side_angstrom": 10.413, "positions_angstrom": {"Mg": [[0.188, 1.637, 1.292], [3.564, 3.231, 7.446], [9.025, 9.016, 0.069], [9.83, 6.253, 8.813], [5.74, 3.216, 10.207], [5.095, 8.532, 4.591]], "O": [[4.505, 5.002, 4.293], [10.138, 9.917, 6.863], [6.189, 6.022, 8.223], [6.521, 4.866, 5.945], [8.279, 0.882, 5.634], [2.269, 9.352, 7.558], [2.54, 1.582, 4.585], [5.679, 2.045, 1.396], [6.681, 5.033, 0.198], [3.925, 0.162, 1.492], [2.333, 6.609, 4.802], [9.977, 4.605, 7.56], [1.916, 6.309, 2.223], [7.512, 6.672, 2.771], [3.919, 3.144, 9.408], [0.262, 9.16, 9.37], [10.412, 5.898, 0.315], [4.25, 10.037, 5.646], [3.304, 2.729, 2.467], [8.124, 0.034, 9.477], [6.955, 2.292, 9.142], [3.307, 5.025, 6.703], [0.134, 2.158, 6.383], [2.14, 4.434, 0.357], [0.448, 7.399, 7.468], [2.042, 4.115, 4.486], [0.069, 10.094, 1.777], [4.735, 9.625, 8.28], [5.434, 7.388, 6.162], [6.724, 3.611, 3.624], [1.624, 3.203, 8.362], [9.422, 8.333, 3.566], [5.57, 7.404, 10.335], [2.396, 7.063, 10.19], [7.771, 9.144, 1.633], [0.056, 0.253, 4.382], [1.572, 8.703, 3.377], [4.93, 1.077, 3.748], [3.481, 1.347, 6.948], [4.013, 7.748, 3.15], [0.612, 2.685, 2.858], [1.755, 1.751, 0.136], [4.887, 2.769, 5.593], [8.031, 7.016, 6.546], [8.737, 2.083, 0.814], [6.892, 9.017, 4.085], [8.189, 7.156, 9.619], [9.62, 2.211, 8.814]], "Si": [[5.753, 3.991, 4.819], [0.141, 9.486, 3.274], [2.476, 7.364, 3.337], [1.59, 5.956, 0.609], [3.089, 5.17, 5.133], [8.315, 1.661, 9.663], [4.394, 1.507, 2.214], [0.064, 3.082, 7.764], [3.667, 10.169, 7.234], [4.045, 1.315, 5.177], [6.726, 6.446, 9.734], [6.581, 6.34, 6.64], [2.043, 2.759, 3.546], [9.857, 0.774, 5.827], [7.82, 8.245, 2.992], [2.351, 3.074, 9.885], [0.648, 8.957, 7.832]], "Sr": [[7.434, 1.2, 3.259], [10.036, 6.159, 5.607], [5.87, 9.938, 0.097], [7.419, 9.455, 6.95], [3.824, 7.042, 8.247], [8.629, 4.655, 1.659], [5.249, 5.98, 2.039], [2.127, 9.542, 0.439]]}}, "run_times": ["a learned potential's quench at 7 K/ps in LAMMPS, 4 melts to a run, 4 runs (401 atoms): 4,069 to 4,183 s each on 4 vCPUs (AMD EPYC).", "a learned potential's quench of 6 small cells in LAMMPS (80 atoms): 254 s on 4 vCPUs (AMD EPYC).", "r²SCAN relaxation, 6 runs (79 to 80 atoms): 44 to 67 s each on 16 vCPUs (Intel Xeon).", "r²SCAN single point, 6 runs (79 to 80 atoms): 5 to 21 s each on 16 vCPUs (AMD EPYC, Intel Xeon).", "HSE06 single point, 6 runs (79 to 80 atoms): 18 to 44 s each on 16 vCPUs (Intel Xeon)."]}